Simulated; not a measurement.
{"material": "Fd-3m Ge(100) on F-43m TbNiSb(100)", "family": "junctions of semiconductors and insulators", "design": {"substrate": "TbNiSb", "film": "Ge", "fit": 1}, "method": "One abrupt interface between two stoichiometric slabs in vacuum, at 0 K, with the film strained to the substrate. Indices are on the axes of each space group's standard setting. Each crystal was relaxed beforehand in r²SCAN+rVV10 in VASP. The learned potential PET-MAD ranked its faces and endings, and with D3 chose the arrangement, and but for magnetic metals and some other magnets set the film's thinning and inner displacements and each slab's far face, which DFT holds as they are. r²SCAN+rVV10 in our DFT code (PAW, 480 eV, dipole correction) relaxed up to 6 Å on each side of the interface, and the same atoms of each slab alone, for up to three pairs of endings. The values are those of the pair with the highest work of separation less the cost of its two cuts, which is the potential's less what the bare slabs gain in DFT. Band edges are those of the unstrained bulk crystals in HSE06, plus any spin–orbit shift from r²SCAN in VASP, lined up by the atoms' potentials in each slab's middle, and followed to the interface along any field there.", "check_against_measurements": {"summary": "The valence offsets were compared with published measurements on 103 pairs, whatever face was measured, and the conduction offsets on 40, many of them derived from measured gaps. They were 0.91 and 0.93 eV off (root mean square). Half of the valence offsets were within 0.38 eV, but 19 missed by over 1 eV, and the worst by 3.9 eV. Sorted afterwards, those with a face that is said to be made neutral by a partly filled plane, or with a warning of a field, did no better than predicting no change, and those with a gap of over 6 eV were about 1.2 eV off. The work and the dipole are unchecked. About a fifth of the library was added after this comparison: most of its magnets, ordered alloys and semimetals, every crystal of over 24 atoms, and those with Pr, Nd or a noble gas.", "properties": {"valence offset": {"bar": "missed, with a mean error in a change of 0.92 eV, against a bar of 0.35 and 1.76 for predicting no change", "least_change_taken_as_resolved": "0.95 eV"}, "conduction offset": {"bar": "missed, with a mean error in a change of 0.70 eV, against a bar of 0.35 and 1.42 for predicting no change", "least_change_taken_as_resolved": "0.95 eV"}}}, "known_limit": "Where our DFT code holds a lanthanide's 4f shell in the core, it uses pslibrary's PAW files with an added f projector. That projector was set by agreement with VASP, so a repeat in VASP isn't wholly independent. Our DFT code often warns that a k-mesh, which is shifted off Γ, lacks the crystal's symmetry. For 107 bulk crystals with that warning, the HSE06 gaps were within 0.1 eV of VASP's. Its effect on the slabs is untested.", "warnings": ["The 4f electrons of Tb are held in the core, as for a trivalent atom, by pslibrary's PAW files with an added f projector that was set by agreement with VASP.", "Nothing tests how far the two crystals would react in time, or whether this interface could be grown. Other faces, endings or oxygen contents can give very different values."], "caution": "Some of these results are doubtful; see the notes after them.", "substrate": {"formula": "TbNiSb", "space_group": "F-43m", "lattice_lengths_A": [6.316, 6.316, 6.316], "face": "(100)", "cells_in_the_ending": 2, "outer_planes_before_relaxing": "Ni, Tb₂Sb₂ at 1.6 Å", "on_the_relaxed_bare_face": "each element's outermost atom lies at a depth of 0.0 Å for Ni, 1.1 Å for Sb and 1.1 Å for Tb", "hse06_gap_eV": 0.45, "r2scan_rvv10_gap_without_spin_orbit_coupling_eV": 0.43, "spin_orbit_coupling_included": true, "bare_ionisation_energy_eV": 3.89, "bare_electron_affinity_eV": 3.45}, "film": {"formula": "Ge", "space_group": "Fd-3m", "lattice_lengths_A": [5.658, 5.658, 5.658], "face": "(100)", "cells_in_the_ending": 1, "outer_planes_before_relaxing": "Ge, Ge at 1.4 Å, Ge at 2.8 Å", "note": "The lattice lengths are the unstrained crystal's, and the bare levels the strained film's.", "hse06_gap_eV": 0.67, "r2scan_rvv10_gap_without_spin_orbit_coupling_eV": 0.44, "spin_orbit_coupling_included": true, "bare_ionisation_energy_eV": 4.46, "bare_electron_affinity_eV": 3.79}, "fit": "5 cells of Ge(100) on 4 of TbNiSb(100), with [031] along [01-1], in 79.8 Å² and 174 atoms; the film is strained by −0.2% and −0.2% in the plane and +0.2% along its normal", "values": {"valence_offset_eV": 0.17, "conduction_offset_eV": 0.4, "work_of_separation_J_per_m2": 1.79, "shortest_distance_across_A": 2.22, "interface_dipole_eV": 0.74, "alignment": "staggered (type II), with the lower conduction edge in TbNiSb and the higher valence edge in Ge"}, "standard_errors": {}, "definitions": {"valence_offset_eV": "The film's valence edge less the substrate's.", "conduction_offset_eV": "The film's conduction edge less the substrate's.", "work_of_separation_J_per_m2": "The energy to part the interface into two relaxed slabs, with the film still strained.", "shortest_distance_across_A": "The shortest distance between an atom of the substrate and one of the film.", "interface_dipole_eV": "How far joining raises the film's levels against the substrate's, from where a common vacuum level puts them."}, "search": ["the learned potential PET-MAD, with D3's dispersion, relaxed 32 placings, and has a work of separation of 1.87 J/m² for this one", "TbNiSb(100) is made neutral by a partly filled outer plane, and ends, before relaxing and in 2 cells of its face, in Ni, Tb₂Sb₂ at 1.6 Å", "Ge ends, before relaxing and in one cell of its face, in Ge, Ge at 1.4 Å, Ge at 2.8 Å", "the far face of Ge, away from the interface, is capped with hydrogen, which the count of atoms includes", "the potential has no spin, and was given Y in place of Tb"], "other_endings": [], "bonding": "shortest distance across 2.22 Å (Ge–Ni, the film's atom first); contacts within 1.17 times their covalent radii and 0.7 Å of both atoms' shortest: Ge–Ni 6.3 per nm² at 2.22–2.47 Å, Ge–Tb 5.0 per nm² at 3.00–3.25 Å", "structure": {"cell_A": [[0.0, 8.932, 0.0], [-8.932, 0.0, 0.0], [0.0, 0.0, 60.48]], "symbols": "Ni Tb Sb Tb Sb Ni Ni Tb Sb Tb Sb Ni Ni Tb Sb Tb Sb Ni Ni Tb Sb Tb Sb Ni Ni Tb Sb Tb Sb Ni Ni Tb Sb Tb Sb Ni Ni Tb Sb Tb Sb Ni Ni Tb Sb Tb Sb Ni Ni Tb Sb Tb Sb Ni Ni Tb Sb Tb Sb Ni Ni Tb Sb Tb Sb Ni Ni Tb Sb Tb Sb Ni Ni Tb Sb Tb Sb Ni Ni Tb Sb Tb Sb Ni Ge Ge Ge Ge Ge Ge Ge Ge Ge Ge Ge Ge Ge Ge Ge Ge H H Ge Ge Ge Ge Ge Ge Ge Ge Ge Ge Ge Ge Ge Ge Ge Ge H H Ge Ge Ge Ge Ge Ge Ge Ge Ge Ge Ge Ge Ge Ge Ge Ge H H Ge Ge Ge Ge Ge Ge Ge Ge Ge Ge Ge Ge Ge Ge Ge Ge H H Ge Ge Ge Ge Ge Ge Ge Ge Ge Ge Ge Ge Ge Ge Ge Ge H H", "substrate_atoms": 84, "positions_from_the_learned_potential_A": [[-2.23, 4.47, 7.77], [-0.09, 0.0, 8.95], [-2.24, 2.24, 8.91], [-8.85, 4.47, 8.95], [-6.7, 2.23, 8.9], [-8.93, 6.7, 10.52], [-0.0, 2.24, 10.52], [-2.23, 6.69, 12.08], [-8.93, 4.47, 12.09], [-2.24, 2.24, 12.08], [-0.01, 0.0, 12.09], [-2.23, 4.47, 13.65], [-6.7, 4.47, 13.65], [-0.0, 0.0, 15.23], [-2.23, 2.23, 15.23], [0.0, 4.47, 15.23], [-2.23, 6.7, 15.23], [0.0, 6.7, 16.81], [0.0, 2.23, 16.81], [-6.7, 2.23, 18.39], [0.0, 4.47, 18.39], [-2.23, 2.23, 18.39], [0.0, 0.0, 18.39], [-2.23, 4.47, 19.96], [-6.7, 4.47, 19.96], [-0.0, 0.0, 21.54], [-2.23, 2.23, 21.54], [0.0, 4.47, 21.54], [-6.7, 2.23, 21.54], [-8.93, 6.7, 23.12], [-8.93, 2.23, 23.12], [-6.72, 2.23, 24.69], [-0.0, 4.47, 24.72], [-6.69, 6.69, 24.64], [-8.93, 8.92, 24.74], [-2.23, 4.48, 26.25], [-6.72, 4.45, 26.25], [-0.0, 8.67, 28.06], [-2.07, 2.26, 27.86], [-8.92, 4.72, 27.97], [-6.85, 2.21, 27.86], [-8.9, 2.32, 29.47], [-6.7, 0.0, 7.77], [-4.55, 4.47, 8.95], [-6.7, 6.71, 8.91], [-4.38, 0.0, 8.95], [-2.24, 6.69, 8.9], [-4.47, 2.24, 10.52], [-4.47, 6.7, 10.52], [-6.7, 2.23, 12.08], [-4.46, 8.93, 12.09], [-6.7, 6.71, 12.08], [-4.48, 4.47, 12.09], [-6.7, 0.0, 13.65], [-2.23, 0.0, 13.65], [-4.47, 4.47, 15.23], [-6.7, 6.7, 15.23], [-4.47, 0.0, 15.23], [-6.7, 2.23, 15.23], [-4.47, 2.23, 16.81], [-4.47, 6.7, 16.81], [-2.23, 6.7, 18.39], [-4.47, 0.0, 18.39], [-6.7, 6.7, 18.39], [-4.47, 4.47, 18.39], [-6.7, 0.0, 19.96], [-2.23, 0.0, 19.96], [-4.47, 4.47, 21.54], [-6.7, 6.7, 21.54], [-4.47, 0.0, 21.54], [-2.23, 6.7, 21.54], [-4.47, 2.23, 23.12], [-4.47, 6.7, 23.12], [-2.24, 6.71, 24.65], [-4.47, 0.03, 24.72], [-2.22, 2.23, 24.69], [-4.47, 4.44, 24.71], [-6.71, 0.0, 26.26], [-2.19, 0.03, 26.26], [-4.48, 4.27, 27.91], [-6.56, 6.69, 27.69], [-4.45, 0.23, 27.9], [-2.36, 6.72, 27.7], [-4.47, 6.72, 29.03], [-2.72, 3.19, 51.76], [-4.51, 2.29, 50.38], [-3.61, 0.51, 48.97], [-1.83, 1.4, 47.54], [-2.73, 3.19, 46.13], [-0.94, 4.08, 44.71], [-0.05, 2.29, 43.29], [-1.83, 1.4, 41.87], [-2.73, 3.19, 40.46], [-4.51, 2.29, 39.04], [-3.62, 0.51, 37.62], [-1.83, 1.4, 36.2], [-2.79, 3.17, 34.77], [-4.53, 2.3, 33.26], [-3.51, 0.51, 31.88], [-1.48, 0.74, 30.44], [-2.2, 2.13, 52.71], [-3.26, 4.26, 52.69], [-8.08, 4.98, 51.76], [-0.93, 4.08, 50.38], [-0.04, 2.29, 48.97], [-7.19, 3.19, 47.54], [-8.09, 4.97, 46.13], [-6.3, 5.87, 44.71], [-5.41, 4.08, 43.29], [-7.19, 3.19, 41.87], [-8.09, 4.97, 40.46], [-0.94, 4.08, 39.04], [-0.05, 2.29, 37.62], [-7.19, 3.19, 36.2], [-8.14, 4.94, 34.8], [-1.01, 4.05, 33.36], [-0.08, 2.32, 31.88], [-7.61, 3.99, 30.57], [-7.56, 3.92, 52.71], [-8.62, 6.05, 52.69], [-0.93, 8.55, 51.76], [-2.72, 7.65, 50.38], [-1.83, 5.87, 48.97], [-0.04, 6.76, 47.54], [-0.94, 8.55, 46.13], [-8.09, 0.51, 44.71], [-7.19, 7.65, 43.29], [-0.05, 6.76, 41.87], [-0.94, 8.55, 40.46], [-2.73, 7.65, 39.04], [-1.83, 5.87, 37.62], [-0.05, 6.76, 36.2], [-0.87, 8.59, 34.79], [-2.66, 7.69, 33.4], [-1.78, 5.9, 31.97], [-8.82, 6.5, 30.47], [-0.41, 7.49, 52.71], [-1.47, 0.69, 52.69], [-6.29, 1.41, 51.76], [-8.08, 0.51, 50.38], [-7.19, 7.65, 48.97], [-5.4, 8.55, 47.54], [-6.3, 1.4, 46.13], [-4.51, 2.29, 44.71], [-3.62, 0.51, 43.29], [-5.41, 8.55, 41.87], [-6.3, 1.4, 40.46], [-8.09, 0.51, 39.04], [-7.19, 7.65, 37.62], [-5.41, 8.55, 36.2], [-6.28, 1.4, 34.75], [-8.04, 0.54, 33.3], [-7.17, 7.6, 31.96], [-5.14, 8.05, 30.7], [-5.77, 0.35, 52.71], [-6.83, 2.47, 52.69], [-4.51, 6.77, 51.76], [-6.29, 5.87, 50.38], [-5.4, 4.08, 48.97], [-3.62, 4.98, 47.54], [-4.51, 6.76, 46.13], [-2.73, 7.65, 44.71], [-1.83, 5.87, 43.29], [-3.62, 4.97, 41.87], [-4.51, 6.76, 40.46], [-6.3, 5.87, 39.04], [-5.41, 4.08, 37.62], [-3.62, 4.97, 36.2], [-4.48, 6.78, 34.8], [-6.32, 5.86, 33.46], [-5.5, 4.14, 31.91], [-3.81, 5.42, 30.72], [-3.98, 5.7, 52.71], [-5.05, 7.83, 52.69]], "relaxed_positions_A": [[-2.23, 4.47, 7.77], [-0.09, 0.0, 8.95], [-2.24, 2.24, 8.91], [-8.85, 4.47, 8.95], [-6.7, 2.23, 8.9], [-8.93, 6.7, 10.52], [-0.0, 2.24, 10.52], [-2.23, 6.69, 12.08], [-8.93, 4.47, 12.09], [-2.24, 2.24, 12.08], [-0.01, 0.0, 12.09], [-2.23, 4.47, 13.65], [-6.7, 4.47, 13.65], [0.0, 0.0, 15.23], [-2.23, 2.23, 15.23], [0.0, 4.47, 15.23], [-2.23, 6.7, 15.23], [0.0, 6.7, 16.81], [0.0, 2.23, 16.81], [-6.7, 2.23, 18.39], [0.0, 4.47, 18.39], [-2.23, 2.23, 18.39], [0.0, 0.0, 18.39], [-2.23, 4.47, 19.96], [-6.7, 4.47, 19.96], [0.0, 0.0, 21.54], [-2.23, 2.23, 21.54], [0.0, 4.47, 21.54], [-6.7, 2.23, 21.54], [-8.93, 6.7, 23.12], [-8.93, 2.23, 23.12], [-6.71, 2.23, 24.69], [-0.0, 4.47, 24.73], [-6.7, 6.7, 24.65], [-8.93, 8.93, 24.75], [-2.23, 4.48, 26.28], [-6.72, 4.45, 26.26], [-0.02, 8.67, 28.04], [-2.08, 2.27, 27.86], [-8.91, 4.72, 27.96], [-6.85, 2.21, 27.86], [-8.91, 2.3, 29.43], [-6.7, 0.0, 7.77], [-4.55, 4.47, 8.95], [-6.7, 6.71, 8.91], [-4.38, 0.0, 8.95], [-2.24, 6.69, 8.9], [-4.47, 2.24, 10.52], [-4.47, 6.7, 10.52], [-6.7, 2.23, 12.08], [-4.46, 8.93, 12.09], [-6.7, 6.71, 12.08], [-4.48, 4.47, 12.09], [-6.7, 0.0, 13.65], [-2.23, 0.0, 13.65], [-4.47, 4.47, 15.23], [-6.7, 6.7, 15.23], [-4.47, 0.0, 15.23], [-6.7, 2.23, 15.23], [-4.47, 2.23, 16.81], [-4.47, 6.7, 16.81], [-2.23, 6.7, 18.39], [-4.47, 0.0, 18.39], [-6.7, 6.7, 18.39], [-4.47, 4.47, 18.39], [-6.7, 0.0, 19.96], [-2.23, 0.0, 19.96], [-4.47, 4.47, 21.54], [-6.7, 6.7, 21.54], [-4.47, 0.0, 21.54], [-2.23, 6.7, 21.54], [-4.47, 2.23, 23.12], [-4.47, 6.7, 23.12], [-2.23, 6.7, 24.66], [-4.47, 0.01, 24.73], [-2.22, 2.23, 24.69], [-4.47, 4.45, 24.73], [-6.73, -0.01, 26.28], [-2.2, 0.01, 26.28], [-4.5, 4.24, 27.93], [-6.55, 6.7, 27.69], [-4.45, 0.25, 27.91], [-2.38, 6.7, 27.71], [-4.48, 6.72, 29.01], [-2.7, 3.2, 51.74], [-4.48, 2.3, 50.36], [-3.59, 0.52, 48.95], [-1.8, 1.41, 47.52], [-2.7, 3.2, 46.11], [-0.92, 4.09, 44.69], [-0.02, 2.31, 43.27], [-1.81, 1.41, 41.85], [-2.7, 3.2, 40.44], [-4.49, 2.31, 39.02], [-3.6, 0.52, 37.6], [-1.81, 1.41, 36.18], [-2.76, 3.19, 34.77], [-4.51, 2.31, 33.29], [-3.52, 0.53, 31.89], [-1.46, 0.78, 30.46], [-2.17, 2.14, 52.69], [-3.24, 4.27, 52.67], [-8.06, 4.99, 51.74], [-0.91, 4.09, 50.36], [-0.02, 2.3, 48.95], [-7.16, 3.2, 47.52], [-8.06, 4.99, 46.11], [-6.28, 5.88, 44.69], [-5.38, 4.09, 43.27], [-7.17, 3.2, 41.85], [-8.06, 4.99, 40.44], [-0.92, 4.09, 39.02], [-0.02, 2.31, 37.6], [-7.17, 3.2, 36.18], [-8.12, 4.95, 34.78], [-1.0, 4.07, 33.35], [-0.07, 2.33, 31.89], [-7.59, 3.94, 30.55], [-7.53, 3.93, 52.69], [-8.6, 6.06, 52.67], [-0.91, 8.56, 51.74], [-2.69, 7.66, 50.36], [-1.8, 5.88, 48.95], [-0.02, 6.77, 47.52], [-0.92, 8.56, 46.11], [-8.06, 0.52, 44.69], [-7.17, 7.67, 43.27], [-0.02, 6.77, 41.85], [-0.92, 8.56, 40.44], [-2.7, 7.67, 39.02], [-1.81, 5.88, 37.6], [-0.02, 6.77, 36.18], [-0.85, 8.59, 34.78], [-2.65, 7.71, 33.39], [-1.78, 5.91, 31.96], [-8.82, 6.5, 30.45], [-0.39, 7.5, 52.69], [-1.45, 0.7, 52.67], [-6.27, 1.42, 51.74], [-8.05, 0.52, 50.36], [-7.16, 7.66, 48.95], [-5.38, 8.56, 47.52], [-6.28, 1.41, 46.11], [-4.49, 2.31, 44.69], [-3.6, 0.52, 43.27], [-5.38, 8.56, 41.85], [-6.28, 1.41, 40.44], [-8.06, 0.52, 39.02], [-7.17, 7.67, 37.6], [-5.38, 8.56, 36.18], [-6.26, 1.4, 34.76], [-8.02, 0.55, 33.3], [-7.17, 7.62, 31.93], [-5.12, 8.05, 30.7], [-5.74, 0.36, 52.69], [-6.81, 2.49, 52.67], [-4.48, 6.78, 51.74], [-6.27, 5.88, 50.36], [-5.38, 4.09, 48.95], [-3.59, 4.99, 47.52], [-4.49, 6.77, 46.11], [-2.7, 7.67, 44.69], [-1.81, 5.88, 43.27], [-3.6, 4.99, 41.85], [-4.49, 6.77, 40.44], [-6.28, 5.88, 39.02], [-5.38, 4.09, 37.6], [-3.6, 4.99, 36.18], [-4.47, 6.78, 34.77], [-6.3, 5.86, 33.41], [-5.49, 4.1, 31.9], [-3.85, 5.5, 30.76], [-3.96, 5.72, 52.69], [-5.02, 7.84, 52.67]], "largest_force_eV_per_A": 0.057}, "notes_on_the_results": {"warnings": ["The slab of TbNiSb carries a field, by which its levels are put 0.12 eV higher at the interface than in its middle. The values are less sure for that.", "TbNiSb's bare levels, and so the dipole, are those of its partly filled plane, and may be far from a real surface's. So may the line-up, where the crystals hardly bond.", "The joined cell has next to no gap in r²SCAN, so the offsets depend on how the states there are filled.", "Alone, the slab of Ge has rearranged, moving an atom of Ge by 1.2 Å, much as in the joined cell. Its bare levels are that slab's, and the work is measured against it."]}, "run_times": ["structure search with the learned potential PET-MAD and D3 (174 atoms): 373 s on 16 vCPUs (AMD EPYC).", "r²SCAN+rVV10 potentials and edges of a bulk crystal in our DFT code, 2 runs (2 to 3 atoms): 3 to 6 s each on 16 vCPUs (AMD EPYC).", "HSE06 band edges of a bulk crystal in our DFT code (3 atoms): 18 s on 16 vCPUs (AMD EPYC).", "HSE06 band edges of a bulk crystal in our DFT code (2 atoms): 4 s on 16 vCPUs (AMD EPYC).", "r²SCAN+rVV10 relaxation of a slab in our DFT code, 3 runs (84 to 174 atoms): 120 to 1,762 s each on 16 vCPUs (Intel Xeon).", "r²SCAN+rVV10 single point of a slab in our DFT code (174 atoms): 627 s on 60 vCPUs (AMD EPYC).", "r²SCAN+rVV10 single point of a slab in our DFT code, 2 runs (84 to 90 atoms): 230 to 240 s each on 16 vCPUs (Intel Xeon)."]}